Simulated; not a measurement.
{"formula": "CeP2S6", "space_group": "P4_2/m", "property": "effective masses", "method": {"name": "r²SCAN+rVV10 without spin–orbit coupling or phonons, as the bare bands' conductivity masses, averaged over each edge's carriers at 300 K", "program": "The DFT code and BoltzTraP2 26.3.1"}, "notes": ["A carrier's mass is the harmonic mean over directions.", "The distance to the next band is the least at one k-point, among the states within 0.1 eV of the edge.", "A density-of-states mass gives the effective density of states at 300 K, and can lie under the conductivity mass where a band isn't parabolic.", "Values are capped at 50 mₑ. A heavier mass is only rough, and the interpolation's noise can make it far too light.", "The remaining notes are on the crystal's structure and ground state.", "r²SCAN leaves the 4f electron of trivalent Ce at the Fermi level, which can make an insulator a metal. A partly filled 4f shell has several states in r²SCAN, and a calculation can end in one that is up to 0.1 eV per atom above the lowest."], "caution": "Some of these results are doubtful; see the notes after them.", "structure": {"cell": {"a": 6.809, "c": 9.843}, "sites": [["Ce", "2e", 0, 0, 0.25], ["P", "4j", 0.0617, 0.347, 0], ["S", "4j", 0.1821, 0.8268, 0], ["S", "8k", 0.2215, 0.3209, 0.1707]], "relaxed_in": "r²SCAN+rVV10", "starting_structure": "a guess, made by putting other elements into another crystal's structure, and relaxing or resizing it with learned potentials"}, "values": {"electron_mass_mₑ": 47, "electron_masses_by_direction_mₑ": {"in the ab plane": "over 50", "along c": 21}, "electron_density_of_states_mass_mₑ": 29, "effective_density_of_conduction_states_at_300_K_per_cm3": 3.9e+21, "conduction_bottom_at": "Z", "distance_to_the_next_conduction_band_eV": 0.0, "hole_mass_mₑ": 2.9, "hole_masses_by_direction_mₑ": {"in the ab plane": 2.4, "along c": 4.8}, "hole_density_of_states_mass_mₑ": 4.5, "effective_density_of_valence_states_at_300_K_per_cm3": 2.4e+20, "valence_top_at": "R", "distance_to_the_next_valence_band_eV": 0.0}, "ground_state": {"method": "r²SCAN+rVV10", "program": "dft", "energy_above_hull_meV_per_atom": 21, "magnetic_order": "none"}, "notes_on_the_results": {"notes": ["Electrons, whose edge lies at Z: 130 mₑ in the ab plane and 20.7 along c, with a harmonic mean of 46.8. Their density-of-states mass, with all bands and valleys, is 29.0 mₑ. Two bands meet at the edge, to within 5 meV.", "HSE06 puts the conduction bottom at M, so the electrons' masses may differ from these.", "The conduction band may be cerium's 4f, which r²SCAN misplaces.", "The remaining notes are on the crystal's structure and ground state.", "At its size, the gap in r²SCAN+rVV10 is typically 20 to 40% too narrow, by our tests, and can be under half the real one.", "Its Ce comes out tetravalent, with no moment, which is doubtful in a compound without N, O, F or Cl: in our tests Ce was trivalent in all 30 such compounds that had a gap and a measured structure, though most of their formulas ask for that. So the real crystal, if it exists, may have moments on Ce, and then a narrower gap or none, whatever the method's usual error."], "on_the_method": {"known_error": "We have no test on bands as narrow as its electrons', whose masses depend strongly on the functional, and whose real carriers often hop as small polarons."}}, "run_times": {"this_property": ["r²SCAN+rVV10 single point with band energies, 5 runs (18 atoms, 36 k-points): from 12 s (bands at 22 k-points) to 70 s (bands at 320 k-points) on 16 vCPUs (Intel Xeon), summing to 2.9 min.", "BoltzTraP2, band interpolation and Boltzmann transport (18 atoms, 20 bands, 399 irreducible k-points): 5 s on 4 vCPUs (AMD EPYC).", "Together these used 46 vCPU-minutes."]}}